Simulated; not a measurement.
{"formula": "Nb5Te8", "space_group": "P312", "property": "magnetic ground state among collinear orders", "method": {"name": "r²SCAN+rVV10", "program": "dft", "known_error": "On metals with no moment on V to Ni or in an f shell in our tests, it told rightly whether a magnet has a net moment or is an antiferromagnet in 4 of 7, gave moments to 7 of 18 that have no magnetic order, and made weak magnets' moments several times too large. Its competing phases and elements may have used any of our builds. Put on one zero, their energies agreed within 0.13 meV per atom in nine of ten, but about one magnetic run in fifty ended in another state."}, "notes": ["The moments are spins alone, and a site's is that within a sphere whose radius is about 0.4 of its atom's shortest bond.", "A label such as Nb1 counts that element's sites, in the structure's order.", "The values with spin–orbit coupling rest on a further run, with no atom moved and the spins started along c. All the others leave it out.", "The polarisation is averaged over about 0.1 eV.", "r²SCAN+rVV10 can give a metal moments that are too large, or that the real one lacks, and can choose the wrong order."], "caution": "Some of these results are doubtful; see the notes after them.", "values": {"magnetic_order": "ferrimagnetic", "kind_of_order_is_decided_in_this_method": false, "net_moment_μB_per_formula_unit": 0.43, "magnetisation_T": 0.015, "site_moments_μB": {"Nb1": -1.26, "Nb2": 0.07, "Nb4": -0.06, "Nb5": 1.21, "Nb6": -0.06}, "spin_polarisation_at_fermi_level_percent": 15, "with_spin_orbit": {"sizes_of_spin_moments_μB": {"Nb": {"from": 0.0, "to": 1.26}}, "net_spin_moment_μB_per_formula_unit": 0.32}, "without_it_on_the_same_k_points": {"sizes_of_spin_moments_μB": {"Nb": {"from": 0.0, "to": 1.26}}, "net_spin_moment_μB_per_formula_unit": 0.33}, "list_of_orders": [{"order": "the ground state's order (spins opposed in none of the Nb1–Nb1 pairs at 6.47 Å, all of the Nb1–Nb5 pairs at 7.94 Å and none of the Nb5–Nb5 pairs at 13.73 Å)", "energy_meV_per_magnetic_atom": -7.0}, {"order": "spins opposed in none of the Nb1–Nb1 pairs at 6.47 Å, all of the Nb1–Nb5 pairs at 7.94 Å and all of the Nb5–Nb5 pairs at 13.73 Å", "energy_meV_per_magnetic_atom": -5.8}, {"order": "spins opposed in none of the Nb1–Nb1 pairs at 6.47 Å, half of the Nb1–Nb5 pairs at 7.94 Å and all of the Nb5–Nb5 pairs at 13.73 Å", "energy_meV_per_magnetic_atom": -4.1}, {"order": "parallel spins", "energy_meV_per_magnetic_atom": 0}]}, "structure": {"cell": {"a": 6.472, "c": 27.737}, "sites": [["Nb", "1a", 0, 0, 0], ["Nb", "2g", 0, 0, 0.1246], ["Nb", "2g", 0, 0, 0.3783], ["Nb", "2h", "1/3", "2/3", 0.1271], ["Nb", "2h", "1/3", "2/3", 0.2523], ["Nb", "2h", "1/3", "2/3", 0.3771], ["Nb", "2i", "2/3", "1/3", 0.1259], ["Nb", "2i", "2/3", "1/3", 0.3783], ["Te", "6l", 0.0013, 0.3427, 0.0617], ["Te", "6l", 0.0016, 0.3349, 0.5576], ["Te", "6l", 0.3321, 0.0084, 0.1902], ["Te", "6l", 0.3335, 0.0072, 0.6865]], "relaxed_in": "r²SCAN+rVV10", "starting_structure": "a guess, made by putting other elements into another crystal's structure, and relaxing or resizing it with learned potentials"}, "ground_state": {"method": "r²SCAN+rVV10", "program": "dft", "energy_above_hull_meV_per_atom": 20}, "notes_on_the_results": {"notes": ["By their coarse meshes of k-points, the list's energies can be several meV off.", "The magnetic order is undecided, since the lowest states are too close to rank with confidence. One of them has opposed spins and no net moment, and the values are for another. Spins are parallel out to 6.47 Å, and opposed in all of the Nb1–Nb5 pairs at 7.93 Å and in all at 10.24 Å.", "This is the lowest state found from 12 collinear starts. The list's distances and energies, per magnetic atom, are from rougher runs with fewer k-points, on the structure relaxed from parallel spins. With the two compared states relaxed and with the full k-points, this state lies 7.0 meV per magnetic atom below parallel spins. The list leaves out further states, from −2.3 up. The atoms that count as magnetic here are 1/5 of the Nb."]}}